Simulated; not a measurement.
{"series": "Thermal ALD on Ru(0001) with Al(CH3)3", "what_changes": "the metal's precursor", "about": "These values are gathered from the members' own records, and the series may have further members that aren't given here. A pair of members is compared in the methods that have both. The methods disagree on it if two put it in opposite orders, each by more than any stated margin, and it's otherwise too close to tell if one is within that margin. Signs are counted likewise. A percentage is null where the mean size is within the margin. Agreement between methods doesn't show that they're right.", "quantities": [{"quantity": "the lowest temperature at which the film grows, limited or not, in K", "methods_and_checks": ["Our own mean-field simulations of thermal ALD on one face of the film, every 25 °C from 50 to 650 °C, with rate constants from plane-wave DFT: rev-vdW-DF2's structures and vibrations, and each functional's single points. Doses are 10 Pa of the precursor for 2 s and 100 Pa of each co-reactant for 10 s. optB88-vdW is close kin to rev-vdW-DF2, and RPBE has no dispersion, which can give a molecule a false barrier to landing. The model has only the film's own surface and buries free carbon only where a quantity says so, so it can miss the decomposition that ends a real window. It assumes that by-products never return, so that an uphill cycle can run, that a dose of Si or B limits itself, and that just one layer of a compound film can react in a cycle, and mixes freely. It also assumes that H and a co-reactant's own species don't crowd the precursor's, though in DFT's layers they do. Many windows rest on that, so a note gives rev-vdW-DF2's value with shared crowding where it differs. Each cycle has its own list of steps, whose choice can change a carbon-bearing precursor's growth hundreds of times, and decide whether there is any. A full layer can jam, since a step's products need their whole size in it, which can give a false lack of growth. Growth can be very sensitive to those sizes: making one residue 7% smaller cut one cycle's a hundredfold, and giving fragments that differ only in H their own sizes, in place of one, moved some onsets by over 200 K, in several functionals alike. Growth counts as the film's where it's near its composition, the precursor doesn't go on depositing with its residues, and no one foreign solid stays favoured, with over one atom a nm² of its foreign elements on the face, through all the doses (in unlimited growth, the precursor's) of the last cycle, or of most of the last ones where they swing. One usually is after some dose, so a real film may be impure. Growth doesn't count as self-limited where a longer dose of the precursor, or of a co-reactant with Al or Zn, was found to raise the deposit steeply, to several layers. All four functionals put every checked deposition from a halide, a carbonyl or RuO4 too far uphill, by about half of its enthalpy's mean size, so a lack of growth, or etching, may be false even where they agree. This model missed our pass mark against published processes (70% of each outcome right, and temperatures within 50 K, better than guessing their median and 75% in order). So did an earlier version, whose cases guided its changes. It ran at its own doses, on flat faces, and is fitted to no case, but wasn't built blind to any. Growth counted, self-limited or not, at any temperature that the paper tried, unless one foreign solid stayed favoured. The figures are rev-vdW-DF2's. Its new cases are too few for a pass. Of 6 processes that grew the metal, it grew it in 3, but all of those are just old cases with one more dose. In 6 that grew an oxide or a nitride, it grew no metal, but nothing else either. For 7 precursors, its temperatures of decomposition were a mean 219 K from the published ones (42% of the absolute temperature; +162 K with its sign), or 120 K (23%; +40 K) if their carbon can become graphite, against 85 K for guessing their median. Many of the published ones are only upper bounds, and one is disputed. On the old cases, which are no test of the changes, it grew the metal in 19 of the 24 that did (RPBE in 4, and rev-vdW-DF2 in 2 if every adsorbate crowds every other), and wrongly in 3 of the 11 that didn't. It was off by 78 K (16%; +58 K) in 18 lowest reported temperatures of growth, against 47 K for guessing, and by 267 K (50%; +255 K) in 8 of decomposition, or 126 K (24%; +37 K) with graphite, against 86 K. Temperatures outside 50 to 650 °C count as those ends, and without graphite 9 of the 15 precursors didn't decompose below 650 °C. Most of the processes that grew the metal burn the ligands of Ru, Rh or Ir, and none confirms the model's growth from a chloride, or of a silicide or an aluminide. The model also missed our pass mark on published processes for Co, Cu, Ni, Pt, W and four nitrides, with no silicide or aluminide among them. They were listed beforehand, but the model was then changed after runs on closely related cycles, and a few weren't calculated. In rev-vdW-DF2 it grew the metal in 13 of 15 that did (7 if every adsorbate crowds every other, and 4 in RPBE), though two of those were only a Cu precursor's own decomposition. The count stayed at 13 until more of nitrogen's steps were added, which made it 14, but that came after these results had been seen, so the gain is no test. It grew the metal in just 2 of 12 more that had been set aside as poorer tests. It grew a conducting nitride in 2 of 10 that did, and only from 450 °C. Of 28 that gave an oxide, another nitride or nothing, it wrongly grew the conductor in 11 (4 with that crowding), and nothing in 14. With O₂ or O₃ as the only co-reactant, all 12 processes of Co, Cu, Ni and W really gave oxides, but it gave the metal in 7. It was off by a mean 122 K (23% of the absolute temperature; +89 K with its sign) in 11 lowest reported temperatures of growth, most of all on the nitrides, against 79 K for guessing their median. In 11 temperatures of decomposition, many only bounds and none on Cu or Ni, it was off by 264 K (51%; +264 K), or 135 K (26%; +84 K) with graphite, against 66 K. Those figures count as 650 °C the 2 that didn't grow below that, and the 7 that didn't decompose (1 with graphite)."], "members": [{"member": "Ru(Me-amd)2(CO)2", "note": "None up to 923 K in rev-vdW-DF2, r²SCAN+rVV10, optB88-vdW and RPBE. As the precursor lands, a ligand already lets go of much of its hold on the metal, so its binding includes that, and its first barriers aren't those of the whole molecule. Whether a search finds such a form is partly chance, and can make similar precursors' binding differ by over 2 eV. The precursor's carbon has no sink in the model's main runs, so any that stays shuts the face, and limits the growth by assumption. A lack of deposition by the precursor alone, or a window's upper end, is therefore no sign that it's stable. In the other limit, if its carbon can also become graphite with no barrier, which may be too easy, the precursor alone first goes on depositing at 175 °C in rev-vdW-DF2. Only bare C atoms and chains become graphite, so any other fragments can jam the face, and delay that by over 100 K."}, {"member": "Ru(acac)2(CO)2", "note": "None up to 923 K in rev-vdW-DF2, r²SCAN+rVV10, optB88-vdW and RPBE. The precursor's carbon has no sink in the model's main runs, so any that stays shuts the face, and limits the growth by assumption. A lack of deposition by the precursor alone, or a window's upper end, is therefore no sign that it's stable. In the other limit, if its carbon can also become graphite with no barrier, which may be too easy, the precursor alone first goes on depositing at 175 °C in rev-vdW-DF2. Only bare C atoms and chains become graphite, so any other fragments can jam the face, and delay that by over 100 K."}, {"member": "Ru(acac)3", "note": "None up to 923 K in rev-vdW-DF2, r²SCAN+rVV10, optB88-vdW and RPBE. The precursor's carbon has no sink in the model's main runs, so any that stays shuts the face, and limits the growth by assumption. A lack of deposition by the precursor alone, or a window's upper end, is therefore no sign that it's stable. In the other limit, if its carbon can also become graphite with no barrier, which may be too easy, the precursor alone first goes on depositing at 175 °C in rev-vdW-DF2. Only bare C atoms and chains become graphite, so any other fragments can jam the face, and delay that by over 100 K."}, {"member": "Ru(hfac)2(CO)2", "note": "None up to 923 K in rev-vdW-DF2, r²SCAN+rVV10, optB88-vdW and RPBE. The precursor's carbon has no sink in the model's main runs, so any that stays shuts the face, and limits the growth by assumption. A lack of deposition by the precursor alone, or a window's upper end, is therefore no sign that it's stable. In the other limit, if its carbon can also become graphite with no barrier, which may be too easy, the precursor alone still stops up to 650 °C in rev-vdW-DF2. Other residues, or fragments that don't reach bare C, can still shut the face, so that is no sign of stability either."}, {"member": "RuCl4", "note": "None up to 923 K in RPBE. The cycles already deposit from 398 K in rev-vdW-DF2 (solid C), 423 K in r²SCAN+rVV10 (solid C), 373 K in optB88-vdW (solid C) and 373 K in RPBE (solid C), and only the favouring of that solid keeps this from counting. How much of it would form wasn't calculated. At 300 °C rev-vdW-DF2 favours solid C after Al(CH3)3, by 1.15 eV an atom. The model keeps such atoms on top, for another dose to remove, so a real film may be less pure, or that solid. RuCl3 (which is assumed to be as volatile as RuI3) leaves as fast as its vapour pressure in the model allows at 400 to 600 °C in rev-vdW-DF2; 350 to 600 °C in r²SCAN+rVV10; 425 to 650 °C in optB88-vdW. That rate is an upper bound, and the pressure can be several powers of ten off, so any etching, onset or end of growth there is unsure. Each functional takes free RuCl4 at its own lowest spin, with 0 unpaired electrons in rev-vdW-DF2, but 4 in r²SCAN+rVV10. On the face they all began from rev-vdW-DF2's spin, so one that favours another may bind it too weakly, by up to several tenths of an eV. At 175 °C in r²SCAN+rVV10 the cycles don't settle, but swing, and their mean is given. Such swings need the model's uniform layer, and may not be real.", "r²SCAN+rVV10": 548.0}, {"member": "RuF5", "note": "None up to 923 K in rev-vdW-DF2, r²SCAN+rVV10, optB88-vdW and RPBE. With shared crowding, 923 K. How much of it would form wasn't calculated. AlF or AlF3 or RuF4 (which is assumed to be as volatile as RhF4) leaves as fast as its vapour pressure in the model allows at 100, 350 and 400 to 500 °C in rev-vdW-DF2; 150, 425 and 525 to 650 °C in r²SCAN+rVV10; 150, 250, 325 to 350 and 475 to 550 °C in optB88-vdW; 150 to 225 °C in RPBE. That rate is an upper bound, and the pressure can be several powers of ten off, so any etching, onset or end of growth there is unsure. At 400 °C in rev-vdW-DF2 the cycles don't settle, but swing, and their mean is given. Such swings need the model's uniform layer, and may not be real."}, {"member": "RuOF4", "note": "None up to 923 K in r²SCAN+rVV10 and optB88-vdW. With shared crowding, 873 K. The cycles already deposit from 623 K in optB88-vdW (solid C) and 573 K in RPBE (solid C), and only the favouring of that solid keeps this from counting. How much of it would form wasn't calculated. At 350 °C rev-vdW-DF2 favours solid AlF3 after RuOF4, by 1.95 eV an atom; and C after Al(CH3)3, by 1.14 eV an atom. The model keeps such atoms on top, for another dose to remove, so a real film may be less pure, or that solid. AlF or AlF3 or RuF4 (which is assumed to be as volatile as RhF4) or RuOF3 (which is assumed to be as volatile as MoOF3) leaves as fast as its vapour pressure in the model allows at 100, 350 to 375 and 425 to 475 °C in rev-vdW-DF2; 150 to 175, 425 and 500 to 650 °C in r²SCAN+rVV10; 125, 250, 325 to 350 and 475 to 550 °C in optB88-vdW. That rate is an upper bound, and the pressure can be several powers of ten off, so any etching, onset or end of growth there is unsure. ", "rev-vdW-DF2": 623.0, "RPBE": 598.0}, {"member": "[RuCl2(CO)3]2", "note": "None up to 923 K in rev-vdW-DF2, r²SCAN+rVV10, optB88-vdW and RPBE. With shared crowding, 573 K. The cycles already deposit from 448 K in rev-vdW-DF2 (solid C), 473 K in r²SCAN+rVV10 (solid C), 398 K in optB88-vdW (solid C) and 373 K in RPBE (solid C), and only the favouring of that solid keeps this from counting. How much of it would form wasn't calculated. The precursor's carbon has no sink in the model's main runs, so any that stays shuts the face, and limits the growth by assumption. A lack of deposition by the precursor alone, or a window's upper end, is therefore no sign that it's stable. In the other limit, if its carbon can also become graphite with no barrier, which may be too easy, the precursor alone first goes on depositing at 300 °C in rev-vdW-DF2. Only bare C atoms and chains become graphite, so any other fragments can jam the face, and delay that by over 100 K. RuCl3 (which is assumed to be as volatile as RuI3) leaves as fast as its vapour pressure in the model allows at 425 to 475 °C in rev-vdW-DF2; 375 to 550 °C in r²SCAN+rVV10; 425 to 525 °C in optB88-vdW. That rate is an upper bound, and the pressure can be several powers of ten off, so any etching, onset or end of growth there is unsure. At 250 to 325 °C in rev-vdW-DF2; 275 to 375 °C in r²SCAN+rVV10; 200 to 325 °C in optB88-vdW; 250 to 375 °C in RPBE growth counts as unlimited only because it's over 30 atoms a nm². It may be saturated, since one layer of Al can reduce about 70 of a monohalide. At 200 °C in r²SCAN+rVV10; 125 °C in RPBE the cycles don't settle, but swing, and their mean is given. Such swings need the model's uniform layer, and may not be real."}]}, {"quantity": "the lowest temperature at which the precursor by itself goes on depositing its metal, or a carbide, nitride, oxide or phosphide of it, in K", "methods_and_checks": ["Our own mean-field simulations of thermal ALD on one face of the film, every 25 °C from 50 to 650 °C, with rate constants from plane-wave DFT: rev-vdW-DF2's structures and vibrations, and each functional's single points. Doses are 10 Pa of the precursor for 2 s and 100 Pa of each co-reactant for 10 s. optB88-vdW is close kin to rev-vdW-DF2, and RPBE has no dispersion, which can give a molecule a false barrier to landing. The model has only the film's own surface and buries free carbon only where a quantity says so, so it can miss the decomposition that ends a real window. It assumes that by-products never return, so that an uphill cycle can run, that a dose of Si or B limits itself, and that just one layer of a compound film can react in a cycle, and mixes freely. It also assumes that H and a co-reactant's own species don't crowd the precursor's, though in DFT's layers they do. Many windows rest on that, so a note gives rev-vdW-DF2's value with shared crowding where it differs. Each cycle has its own list of steps, whose choice can change a carbon-bearing precursor's growth hundreds of times, and decide whether there is any. A full layer can jam, since a step's products need their whole size in it, which can give a false lack of growth. Growth can be very sensitive to those sizes: making one residue 7% smaller cut one cycle's a hundredfold, and giving fragments that differ only in H their own sizes, in place of one, moved some onsets by over 200 K, in several functionals alike. Growth counts as the film's where it's near its composition, the precursor doesn't go on depositing with its residues, and no one foreign solid stays favoured, with over one atom a nm² of its foreign elements on the face, through all the doses (in unlimited growth, the precursor's) of the last cycle, or of most of the last ones where they swing. One usually is after some dose, so a real film may be impure. Growth doesn't count as self-limited where a longer dose of the precursor, or of a co-reactant with Al or Zn, was found to raise the deposit steeply, to several layers. All four functionals put every checked deposition from a halide, a carbonyl or RuO4 too far uphill, by about half of its enthalpy's mean size, so a lack of growth, or etching, may be false even where they agree. This model missed our pass mark against published processes (70% of each outcome right, and temperatures within 50 K, better than guessing their median and 75% in order). So did an earlier version, whose cases guided its changes. It ran at its own doses, on flat faces, and is fitted to no case, but wasn't built blind to any. Growth counted, self-limited or not, at any temperature that the paper tried, unless one foreign solid stayed favoured. The figures are rev-vdW-DF2's. Its new cases are too few for a pass. Of 6 processes that grew the metal, it grew it in 3, but all of those are just old cases with one more dose. In 6 that grew an oxide or a nitride, it grew no metal, but nothing else either. For 7 precursors, its temperatures of decomposition were a mean 219 K from the published ones (42% of the absolute temperature; +162 K with its sign), or 120 K (23%; +40 K) if their carbon can become graphite, against 85 K for guessing their median. Many of the published ones are only upper bounds, and one is disputed. On the old cases, which are no test of the changes, it grew the metal in 19 of the 24 that did (RPBE in 4, and rev-vdW-DF2 in 2 if every adsorbate crowds every other), and wrongly in 3 of the 11 that didn't. It was off by 78 K (16%; +58 K) in 18 lowest reported temperatures of growth, against 47 K for guessing, and by 267 K (50%; +255 K) in 8 of decomposition, or 126 K (24%; +37 K) with graphite, against 86 K. Temperatures outside 50 to 650 °C count as those ends, and without graphite 9 of the 15 precursors didn't decompose below 650 °C. Most of the processes that grew the metal burn the ligands of Ru, Rh or Ir, and none confirms the model's growth from a chloride, or of a silicide or an aluminide. The model also missed our pass mark on published processes for Co, Cu, Ni, Pt, W and four nitrides, with no silicide or aluminide among them. They were listed beforehand, but the model was then changed after runs on closely related cycles, and a few weren't calculated. In rev-vdW-DF2 it grew the metal in 13 of 15 that did (7 if every adsorbate crowds every other, and 4 in RPBE), though two of those were only a Cu precursor's own decomposition. The count stayed at 13 until more of nitrogen's steps were added, which made it 14, but that came after these results had been seen, so the gain is no test. It grew the metal in just 2 of 12 more that had been set aside as poorer tests. It grew a conducting nitride in 2 of 10 that did, and only from 450 °C. Of 28 that gave an oxide, another nitride or nothing, it wrongly grew the conductor in 11 (4 with that crowding), and nothing in 14. With O₂ or O₃ as the only co-reactant, all 12 processes of Co, Cu, Ni and W really gave oxides, but it gave the metal in 7. It was off by a mean 122 K (23% of the absolute temperature; +89 K with its sign) in 11 lowest reported temperatures of growth, most of all on the nitrides, against 79 K for guessing their median. In 11 temperatures of decomposition, many only bounds and none on Cu or Ni, it was off by 264 K (51%; +264 K), or 135 K (26%; +84 K) with graphite, against 66 K. Those figures count as 650 °C the 2 that didn't grow below that, and the 7 that didn't decompose (1 with graphite)."], "members": [{"member": "Ru(Me-amd)2(CO)2", "note": "No temperature can be given in rev-vdW-DF2, r²SCAN+rVV10, optB88-vdW and RPBE. As the precursor lands, a ligand already lets go of much of its hold on the metal, so its binding includes that, and its first barriers aren't those of the whole molecule. Whether a search finds such a form is partly chance, and can make similar precursors' binding differ by over 2 eV. The precursor's carbon has no sink in the model's main runs, so any that stays shuts the face, and limits the growth by assumption. A lack of deposition by the precursor alone, or a window's upper end, is therefore no sign that it's stable. In the other limit, if its carbon can also become graphite with no barrier, which may be too easy, the precursor alone first goes on depositing at 175 °C in rev-vdW-DF2. Only bare C atoms and chains become graphite, so any other fragments can jam the face, and delay that by over 100 K."}, {"member": "Ru(acac)2(CO)2", "note": "No temperature can be given in rev-vdW-DF2, r²SCAN+rVV10, optB88-vdW and RPBE. The precursor's carbon has no sink in the model's main runs, so any that stays shuts the face, and limits the growth by assumption. A lack of deposition by the precursor alone, or a window's upper end, is therefore no sign that it's stable. In the other limit, if its carbon can also become graphite with no barrier, which may be too easy, the precursor alone first goes on depositing at 175 °C in rev-vdW-DF2. Only bare C atoms and chains become graphite, so any other fragments can jam the face, and delay that by over 100 K."}, {"member": "Ru(acac)3", "note": "No temperature can be given in rev-vdW-DF2, r²SCAN+rVV10, optB88-vdW and RPBE. The precursor's carbon has no sink in the model's main runs, so any that stays shuts the face, and limits the growth by assumption. A lack of deposition by the precursor alone, or a window's upper end, is therefore no sign that it's stable. In the other limit, if its carbon can also become graphite with no barrier, which may be too easy, the precursor alone first goes on depositing at 175 °C in rev-vdW-DF2. Only bare C atoms and chains become graphite, so any other fragments can jam the face, and delay that by over 100 K."}, {"member": "Ru(hfac)2(CO)2", "note": "No temperature can be given in rev-vdW-DF2, r²SCAN+rVV10, optB88-vdW and RPBE. The precursor's carbon has no sink in the model's main runs, so any that stays shuts the face, and limits the growth by assumption. A lack of deposition by the precursor alone, or a window's upper end, is therefore no sign that it's stable. In the other limit, if its carbon can also become graphite with no barrier, which may be too easy, the precursor alone still stops up to 650 °C in rev-vdW-DF2. Other residues, or fragments that don't reach bare C, can still shut the face, so that is no sign of stability either."}, {"member": "RuCl4", "note": "RuCl3 (which is assumed to be as volatile as RuI3) leaves as fast as its vapour pressure in the model allows at 400 to 575 °C in rev-vdW-DF2; 350 to 600 °C in r²SCAN+rVV10; 425 to 625 °C in optB88-vdW. That rate is an upper bound, and the pressure can be several powers of ten off, so any etching, onset or end of growth there is unsure. Each functional takes free RuCl4 at its own lowest spin, with 0 unpaired electrons in rev-vdW-DF2, but 4 in r²SCAN+rVV10. On the face they all began from rev-vdW-DF2's spin, so one that favours another may bind it too weakly, by up to several tenths of an eV.", "r²SCAN+rVV10": 573.0, "RPBE": 698.0}, {"member": "RuF5", "note": "None up to 923 K in rev-vdW-DF2, r²SCAN+rVV10, optB88-vdW and RPBE. RuF4 (which is assumed to be as volatile as RhF4) leaves as fast as its vapour pressure in the model allows at 150 °C in optB88-vdW. That rate is an upper bound, and the pressure can be several powers of ten off, so any etching, onset or end of growth there is unsure."}, {"member": "RuOF4", "note": "None up to 923 K in rev-vdW-DF2, r²SCAN+rVV10, optB88-vdW and RPBE. RuF4 (which is assumed to be as volatile as RhF4) leaves as fast as its vapour pressure in the model allows at 100 °C in rev-vdW-DF2; 175 °C in r²SCAN+rVV10. That rate is an upper bound, and the pressure can be several powers of ten off, so any etching, onset or end of growth there is unsure."}, {"member": "[RuCl2(CO)3]2", "note": "The precursor's carbon has no sink in the model's main runs, so any that stays shuts the face, and limits the growth by assumption. A lack of deposition by the precursor alone, or a window's upper end, is therefore no sign that it's stable. In the other limit, if its carbon can also become graphite with no barrier, which may be too easy, the precursor alone first goes on depositing at 300 °C in rev-vdW-DF2. Only bare C atoms and chains become graphite, so any other fragments can jam the face, and delay that by over 100 K. RuCl3 (which is assumed to be as volatile as RuI3) leaves as fast as its vapour pressure in the model allows at 425 to 475 °C in rev-vdW-DF2; 375 to 550 °C in r²SCAN+rVV10; 425 to 525 °C in optB88-vdW. That rate is an upper bound, and the pressure can be several powers of ten off, so any etching, onset or end of growth there is unsure.", "rev-vdW-DF2": 573.0, "r²SCAN+rVV10": 623.0, "optB88-vdW": 598.0, "RPBE": 623.0}]}, {"quantity": "the lowest temperature at which one dose of the precursor by itself leaves a C atom a nm² in broken ligands, in K", "methods_and_checks": ["Our own mean-field simulations of thermal ALD on one face of the film, every 25 °C from 50 to 650 °C, with rate constants from plane-wave DFT: rev-vdW-DF2's structures and vibrations, and each functional's single points. Doses are 10 Pa of the precursor for 2 s and 100 Pa of each co-reactant for 10 s. optB88-vdW is close kin to rev-vdW-DF2, and RPBE has no dispersion, which can give a molecule a false barrier to landing. The model has only the film's own surface and buries free carbon only where a quantity says so, so it can miss the decomposition that ends a real window. It assumes that by-products never return, so that an uphill cycle can run, that a dose of Si or B limits itself, and that just one layer of a compound film can react in a cycle, and mixes freely. It also assumes that H and a co-reactant's own species don't crowd the precursor's, though in DFT's layers they do. Many windows rest on that, so a note gives rev-vdW-DF2's value with shared crowding where it differs. Each cycle has its own list of steps, whose choice can change a carbon-bearing precursor's growth hundreds of times, and decide whether there is any. A full layer can jam, since a step's products need their whole size in it, which can give a false lack of growth. Growth can be very sensitive to those sizes: making one residue 7% smaller cut one cycle's a hundredfold, and giving fragments that differ only in H their own sizes, in place of one, moved some onsets by over 200 K, in several functionals alike. Growth counts as the film's where it's near its composition, the precursor doesn't go on depositing with its residues, and no one foreign solid stays favoured, with over one atom a nm² of its foreign elements on the face, through all the doses (in unlimited growth, the precursor's) of the last cycle, or of most of the last ones where they swing. One usually is after some dose, so a real film may be impure. Growth doesn't count as self-limited where a longer dose of the precursor, or of a co-reactant with Al or Zn, was found to raise the deposit steeply, to several layers. All four functionals put every checked deposition from a halide, a carbonyl or RuO4 too far uphill, by about half of its enthalpy's mean size, so a lack of growth, or etching, may be false even where they agree. This model missed our pass mark against published processes (70% of each outcome right, and temperatures within 50 K, better than guessing their median and 75% in order). So did an earlier version, whose cases guided its changes. It ran at its own doses, on flat faces, and is fitted to no case, but wasn't built blind to any. Growth counted, self-limited or not, at any temperature that the paper tried, unless one foreign solid stayed favoured. The figures are rev-vdW-DF2's. Its new cases are too few for a pass. Of 6 processes that grew the metal, it grew it in 3, but all of those are just old cases with one more dose. In 6 that grew an oxide or a nitride, it grew no metal, but nothing else either. For 7 precursors, its temperatures of decomposition were a mean 219 K from the published ones (42% of the absolute temperature; +162 K with its sign), or 120 K (23%; +40 K) if their carbon can become graphite, against 85 K for guessing their median. Many of the published ones are only upper bounds, and one is disputed. On the old cases, which are no test of the changes, it grew the metal in 19 of the 24 that did (RPBE in 4, and rev-vdW-DF2 in 2 if every adsorbate crowds every other), and wrongly in 3 of the 11 that didn't. It was off by 78 K (16%; +58 K) in 18 lowest reported temperatures of growth, against 47 K for guessing, and by 267 K (50%; +255 K) in 8 of decomposition, or 126 K (24%; +37 K) with graphite, against 86 K. Temperatures outside 50 to 650 °C count as those ends, and without graphite 9 of the 15 precursors didn't decompose below 650 °C. Most of the processes that grew the metal burn the ligands of Ru, Rh or Ir, and none confirms the model's growth from a chloride, or of a silicide or an aluminide. The model also missed our pass mark on published processes for Co, Cu, Ni, Pt, W and four nitrides, with no silicide or aluminide among them. They were listed beforehand, but the model was then changed after runs on closely related cycles, and a few weren't calculated. In rev-vdW-DF2 it grew the metal in 13 of 15 that did (7 if every adsorbate crowds every other, and 4 in RPBE), though two of those were only a Cu precursor's own decomposition. The count stayed at 13 until more of nitrogen's steps were added, which made it 14, but that came after these results had been seen, so the gain is no test. It grew the metal in just 2 of 12 more that had been set aside as poorer tests. It grew a conducting nitride in 2 of 10 that did, and only from 450 °C. Of 28 that gave an oxide, another nitride or nothing, it wrongly grew the conductor in 11 (4 with that crowding), and nothing in 14. With O₂ or O₃ as the only co-reactant, all 12 processes of Co, Cu, Ni and W really gave oxides, but it gave the metal in 7. It was off by a mean 122 K (23% of the absolute temperature; +89 K with its sign) in 11 lowest reported temperatures of growth, most of all on the nitrides, against 79 K for guessing their median. In 11 temperatures of decomposition, many only bounds and none on Cu or Ni, it was off by 264 K (51%; +264 K), or 135 K (26%; +84 K) with graphite, against 66 K. Those figures count as 650 °C the 2 that didn't grow below that, and the 7 that didn't decompose (1 with graphite)."], "members": [{"member": "Ru(Me-amd)2(CO)2", "note": "Perhaps lower in rev-vdW-DF2, r²SCAN+rVV10, optB88-vdW and RPBE. As the precursor lands, a ligand already lets go of much of its hold on the metal, so its binding includes that, and its first barriers aren't those of the whole molecule. Whether a search finds such a form is partly chance, and can make similar precursors' binding differ by over 2 eV. The precursor's carbon has no sink in the model's main runs, so any that stays shuts the face, and limits the growth by assumption. A lack of deposition by the precursor alone, or a window's upper end, is therefore no sign that it's stable. In the other limit, if its carbon can also become graphite with no barrier, which may be too easy, the precursor alone first goes on depositing at 175 °C in rev-vdW-DF2. Only bare C atoms and chains become graphite, so any other fragments can jam the face, and delay that by over 100 K.", "rev-vdW-DF2": 323.0, "r²SCAN+rVV10": 323.0, "optB88-vdW": 323.0, "RPBE": 323.0}, {"member": "Ru(acac)2(CO)2", "note": "None up to 923 K in RPBE. Perhaps lower in rev-vdW-DF2, r²SCAN+rVV10 and optB88-vdW. The precursor's carbon has no sink in the model's main runs, so any that stays shuts the face, and limits the growth by assumption. A lack of deposition by the precursor alone, or a window's upper end, is therefore no sign that it's stable. In the other limit, if its carbon can also become graphite with no barrier, which may be too easy, the precursor alone first goes on depositing at 175 °C in rev-vdW-DF2. Only bare C atoms and chains become graphite, so any other fragments can jam the face, and delay that by over 100 K.", "rev-vdW-DF2": 323.0, "r²SCAN+rVV10": 323.0, "optB88-vdW": 323.0}, {"member": "Ru(acac)3", "note": "None up to 923 K in RPBE. Perhaps lower in rev-vdW-DF2, r²SCAN+rVV10 and optB88-vdW. The precursor's carbon has no sink in the model's main runs, so any that stays shuts the face, and limits the growth by assumption. A lack of deposition by the precursor alone, or a window's upper end, is therefore no sign that it's stable. In the other limit, if its carbon can also become graphite with no barrier, which may be too easy, the precursor alone first goes on depositing at 175 °C in rev-vdW-DF2. Only bare C atoms and chains become graphite, so any other fragments can jam the face, and delay that by over 100 K.", "rev-vdW-DF2": 323.0, "r²SCAN+rVV10": 323.0, "optB88-vdW": 323.0}, {"member": "Ru(hfac)2(CO)2", "note": "None up to 923 K in RPBE. Perhaps lower in optB88-vdW. The precursor's carbon has no sink in the model's main runs, so any that stays shuts the face, and limits the growth by assumption. A lack of deposition by the precursor alone, or a window's upper end, is therefore no sign that it's stable. In the other limit, if its carbon can also become graphite with no barrier, which may be too easy, the precursor alone still stops up to 650 °C in rev-vdW-DF2. Other residues, or fragments that don't reach bare C, can still shut the face, so that is no sign of stability either.", "rev-vdW-DF2": 348.0, "r²SCAN+rVV10": 373.0, "optB88-vdW": 323.0}, {"member": "[RuCl2(CO)3]2", "note": "None up to 923 K in rev-vdW-DF2, r²SCAN+rVV10, optB88-vdW and RPBE. The precursor's carbon has no sink in the model's main runs, so any that stays shuts the face, and limits the growth by assumption. A lack of deposition by the precursor alone, or a window's upper end, is therefore no sign that it's stable. In the other limit, if its carbon can also become graphite with no barrier, which may be too easy, the precursor alone first goes on depositing at 300 °C in rev-vdW-DF2. Only bare C atoms and chains become graphite, so any other fragments can jam the face, and delay that by over 100 K. RuCl3 (which is assumed to be as volatile as RuI3) leaves as fast as its vapour pressure in the model allows at 425 to 475 °C in rev-vdW-DF2; 375 to 550 °C in r²SCAN+rVV10; 425 to 525 °C in optB88-vdW. That rate is an upper bound, and the pressure can be several powers of ten off, so any etching, onset or end of growth there is unsure."}], "agreement": {"margin": 25.0, "all methods but RPBE": {"on_each_member's_sign": {"agree": 4, "disagree": 0}, "on_each_pair's_order": {"agree": 0, "disagree": 0, "too_close_to_tell": 6}}, "all methods": {"on_each_member's_sign": {"agree": 4, "disagree": 0}, "on_each_pair's_order": {"agree": 0, "disagree": 0, "too_close_to_tell": 6}}, "r²SCAN+rVV10 against rev-vdW-DF2": {"on_each_member's_sign": {"agree": 4, "disagree": 0}, "on_each_pair's_order": {"agree": 0, "disagree": 0, "too_close_to_tell": 6}, "mean_difference": 6.25, "mean_absolute_difference_as_percent_of_the_mean_size": 1.9, "mean_absolute_difference_in_changes_between_members_as_percent_of_their_mean_size": null}, "optB88-vdW against rev-vdW-DF2": {"on_each_member's_sign": {"agree": 4, "disagree": 0}, "on_each_pair's_order": {"agree": 0, "disagree": 0, "too_close_to_tell": 6}, "mean_difference": -6.25, "mean_absolute_difference_as_percent_of_the_mean_size": 1.9, "mean_absolute_difference_in_changes_between_members_as_percent_of_their_mean_size": null}}}, {"quantity": "the lowest temperature at which the precursor by itself goes on depositing if its carbon can also become graphite with no barrier, in K", "methods_and_checks": ["Our own mean-field simulations of thermal ALD on one face of the film, every 25 °C from 50 to 650 °C, with rate constants from plane-wave DFT: rev-vdW-DF2's structures and vibrations, and each functional's single points. Doses are 10 Pa of the precursor for 2 s and 100 Pa of each co-reactant for 10 s. optB88-vdW is close kin to rev-vdW-DF2, and RPBE has no dispersion, which can give a molecule a false barrier to landing. The model has only the film's own surface and buries free carbon only where a quantity says so, so it can miss the decomposition that ends a real window. It assumes that by-products never return, so that an uphill cycle can run, that a dose of Si or B limits itself, and that just one layer of a compound film can react in a cycle, and mixes freely. It also assumes that H and a co-reactant's own species don't crowd the precursor's, though in DFT's layers they do. Many windows rest on that, so a note gives rev-vdW-DF2's value with shared crowding where it differs. Each cycle has its own list of steps, whose choice can change a carbon-bearing precursor's growth hundreds of times, and decide whether there is any. A full layer can jam, since a step's products need their whole size in it, which can give a false lack of growth. Growth can be very sensitive to those sizes: making one residue 7% smaller cut one cycle's a hundredfold, and giving fragments that differ only in H their own sizes, in place of one, moved some onsets by over 200 K, in several functionals alike. Growth counts as the film's where it's near its composition, the precursor doesn't go on depositing with its residues, and no one foreign solid stays favoured, with over one atom a nm² of its foreign elements on the face, through all the doses (in unlimited growth, the precursor's) of the last cycle, or of most of the last ones where they swing. One usually is after some dose, so a real film may be impure. Growth doesn't count as self-limited where a longer dose of the precursor, or of a co-reactant with Al or Zn, was found to raise the deposit steeply, to several layers. All four functionals put every checked deposition from a halide, a carbonyl or RuO4 too far uphill, by about half of its enthalpy's mean size, so a lack of growth, or etching, may be false even where they agree. This model missed our pass mark against published processes (70% of each outcome right, and temperatures within 50 K, better than guessing their median and 75% in order). So did an earlier version, whose cases guided its changes. It ran at its own doses, on flat faces, and is fitted to no case, but wasn't built blind to any. Growth counted, self-limited or not, at any temperature that the paper tried, unless one foreign solid stayed favoured. The figures are rev-vdW-DF2's. Its new cases are too few for a pass. Of 6 processes that grew the metal, it grew it in 3, but all of those are just old cases with one more dose. In 6 that grew an oxide or a nitride, it grew no metal, but nothing else either. For 7 precursors, its temperatures of decomposition were a mean 219 K from the published ones (42% of the absolute temperature; +162 K with its sign), or 120 K (23%; +40 K) if their carbon can become graphite, against 85 K for guessing their median. Many of the published ones are only upper bounds, and one is disputed. On the old cases, which are no test of the changes, it grew the metal in 19 of the 24 that did (RPBE in 4, and rev-vdW-DF2 in 2 if every adsorbate crowds every other), and wrongly in 3 of the 11 that didn't. It was off by 78 K (16%; +58 K) in 18 lowest reported temperatures of growth, against 47 K for guessing, and by 267 K (50%; +255 K) in 8 of decomposition, or 126 K (24%; +37 K) with graphite, against 86 K. Temperatures outside 50 to 650 °C count as those ends, and without graphite 9 of the 15 precursors didn't decompose below 650 °C. Most of the processes that grew the metal burn the ligands of Ru, Rh or Ir, and none confirms the model's growth from a chloride, or of a silicide or an aluminide. The model also missed our pass mark on published processes for Co, Cu, Ni, Pt, W and four nitrides, with no silicide or aluminide among them. They were listed beforehand, but the model was then changed after runs on closely related cycles, and a few weren't calculated. In rev-vdW-DF2 it grew the metal in 13 of 15 that did (7 if every adsorbate crowds every other, and 4 in RPBE), though two of those were only a Cu precursor's own decomposition. The count stayed at 13 until more of nitrogen's steps were added, which made it 14, but that came after these results had been seen, so the gain is no test. It grew the metal in just 2 of 12 more that had been set aside as poorer tests. It grew a conducting nitride in 2 of 10 that did, and only from 450 °C. Of 28 that gave an oxide, another nitride or nothing, it wrongly grew the conductor in 11 (4 with that crowding), and nothing in 14. With O₂ or O₃ as the only co-reactant, all 12 processes of Co, Cu, Ni and W really gave oxides, but it gave the metal in 7. It was off by a mean 122 K (23% of the absolute temperature; +89 K with its sign) in 11 lowest reported temperatures of growth, most of all on the nitrides, against 79 K for guessing their median. In 11 temperatures of decomposition, many only bounds and none on Cu or Ni, it was off by 264 K (51%; +264 K), or 135 K (26%; +84 K) with graphite, against 66 K. Those figures count as 650 °C the 2 that didn't grow below that, and the 7 that didn't decompose (1 with graphite)."], "members": [{"member": "Ru(Me-amd)2(CO)2", "note": "No temperature can be given in RPBE. As the precursor lands, a ligand already lets go of much of its hold on the metal, so its binding includes that, and its first barriers aren't those of the whole molecule. Whether a search finds such a form is partly chance, and can make similar precursors' binding differ by over 2 eV. The precursor's carbon has no sink in the model's main runs, so any that stays shuts the face, and limits the growth by assumption. A lack of deposition by the precursor alone, or a window's upper end, is therefore no sign that it's stable. In the other limit, if its carbon can also become graphite with no barrier, which may be too easy, the precursor alone first goes on depositing at 175 °C in rev-vdW-DF2. Only bare C atoms and chains become graphite, so any other fragments can jam the face, and delay that by over 100 K.", "rev-vdW-DF2": 448.0, "r²SCAN+rVV10": 473.0, "optB88-vdW": 448.0}, {"member": "Ru(acac)2(CO)2", "note": "No temperature can be given in RPBE. The precursor's carbon has no sink in the model's main runs, so any that stays shuts the face, and limits the growth by assumption. A lack of deposition by the precursor alone, or a window's upper end, is therefore no sign that it's stable. In the other limit, if its carbon can also become graphite with no barrier, which may be too easy, the precursor alone first goes on depositing at 175 °C in rev-vdW-DF2. Only bare C atoms and chains become graphite, so any other fragments can jam the face, and delay that by over 100 K.", "rev-vdW-DF2": 448.0, "r²SCAN+rVV10": 473.0, "optB88-vdW": 423.0}, {"member": "Ru(acac)3", "note": "No temperature can be given in RPBE. The precursor's carbon has no sink in the model's main runs, so any that stays shuts the face, and limits the growth by assumption. A lack of deposition by the precursor alone, or a window's upper end, is therefore no sign that it's stable. In the other limit, if its carbon can also become graphite with no barrier, which may be too easy, the precursor alone first goes on depositing at 175 °C in rev-vdW-DF2. Only bare C atoms and chains become graphite, so any other fragments can jam the face, and delay that by over 100 K.", "rev-vdW-DF2": 448.0, "optB88-vdW": 448.0}, {"member": "Ru(hfac)2(CO)2", "note": "No temperature can be given in rev-vdW-DF2, r²SCAN+rVV10, optB88-vdW and RPBE. The precursor's carbon has no sink in the model's main runs, so any that stays shuts the face, and limits the growth by assumption. A lack of deposition by the precursor alone, or a window's upper end, is therefore no sign that it's stable. In the other limit, if its carbon can also become graphite with no barrier, which may be too easy, the precursor alone still stops up to 650 °C in rev-vdW-DF2. Other residues, or fragments that don't reach bare C, can still shut the face, so that is no sign of stability either."}, {"member": "[RuCl2(CO)3]2", "note": "The precursor's carbon has no sink in the model's main runs, so any that stays shuts the face, and limits the growth by assumption. A lack of deposition by the precursor alone, or a window's upper end, is therefore no sign that it's stable. In the other limit, if its carbon can also become graphite with no barrier, which may be too easy, the precursor alone first goes on depositing at 300 °C in rev-vdW-DF2. Only bare C atoms and chains become graphite, so any other fragments can jam the face, and delay that by over 100 K. RuCl3 (which is assumed to be as volatile as RuI3) leaves as fast as its vapour pressure in the model allows at 425 to 475 °C in rev-vdW-DF2; 375 to 550 °C in r²SCAN+rVV10; 425 to 525 °C in optB88-vdW. That rate is an upper bound, and the pressure can be several powers of ten off, so any etching, onset or end of growth there is unsure.", "rev-vdW-DF2": 573.0, "r²SCAN+rVV10": 623.0, "optB88-vdW": 598.0, "RPBE": 623.0}]}, {"quantity": "the width of the film's window of self-limited growth up to 400 °C, in K (25 for each temperature in it)", "methods_and_checks": ["Our own mean-field simulations of thermal ALD on one face of the film, every 25 °C from 50 to 650 °C, with rate constants from plane-wave DFT: rev-vdW-DF2's structures and vibrations, and each functional's single points. Doses are 10 Pa of the precursor for 2 s and 100 Pa of each co-reactant for 10 s. optB88-vdW is close kin to rev-vdW-DF2, and RPBE has no dispersion, which can give a molecule a false barrier to landing. The model has only the film's own surface and buries free carbon only where a quantity says so, so it can miss the decomposition that ends a real window. It assumes that by-products never return, so that an uphill cycle can run, that a dose of Si or B limits itself, and that just one layer of a compound film can react in a cycle, and mixes freely. It also assumes that H and a co-reactant's own species don't crowd the precursor's, though in DFT's layers they do. Many windows rest on that, so a note gives rev-vdW-DF2's value with shared crowding where it differs. Each cycle has its own list of steps, whose choice can change a carbon-bearing precursor's growth hundreds of times, and decide whether there is any. A full layer can jam, since a step's products need their whole size in it, which can give a false lack of growth. Growth can be very sensitive to those sizes: making one residue 7% smaller cut one cycle's a hundredfold, and giving fragments that differ only in H their own sizes, in place of one, moved some onsets by over 200 K, in several functionals alike. Growth counts as the film's where it's near its composition, the precursor doesn't go on depositing with its residues, and no one foreign solid stays favoured, with over one atom a nm² of its foreign elements on the face, through all the doses (in unlimited growth, the precursor's) of the last cycle, or of most of the last ones where they swing. One usually is after some dose, so a real film may be impure. Growth doesn't count as self-limited where a longer dose of the precursor, or of a co-reactant with Al or Zn, was found to raise the deposit steeply, to several layers. All four functionals put every checked deposition from a halide, a carbonyl or RuO4 too far uphill, by about half of its enthalpy's mean size, so a lack of growth, or etching, may be false even where they agree. This model missed our pass mark against published processes (70% of each outcome right, and temperatures within 50 K, better than guessing their median and 75% in order). So did an earlier version, whose cases guided its changes. It ran at its own doses, on flat faces, and is fitted to no case, but wasn't built blind to any. Growth counted, self-limited or not, at any temperature that the paper tried, unless one foreign solid stayed favoured. The figures are rev-vdW-DF2's. Its new cases are too few for a pass. Of 6 processes that grew the metal, it grew it in 3, but all of those are just old cases with one more dose. In 6 that grew an oxide or a nitride, it grew no metal, but nothing else either. For 7 precursors, its temperatures of decomposition were a mean 219 K from the published ones (42% of the absolute temperature; +162 K with its sign), or 120 K (23%; +40 K) if their carbon can become graphite, against 85 K for guessing their median. Many of the published ones are only upper bounds, and one is disputed. On the old cases, which are no test of the changes, it grew the metal in 19 of the 24 that did (RPBE in 4, and rev-vdW-DF2 in 2 if every adsorbate crowds every other), and wrongly in 3 of the 11 that didn't. It was off by 78 K (16%; +58 K) in 18 lowest reported temperatures of growth, against 47 K for guessing, and by 267 K (50%; +255 K) in 8 of decomposition, or 126 K (24%; +37 K) with graphite, against 86 K. Temperatures outside 50 to 650 °C count as those ends, and without graphite 9 of the 15 precursors didn't decompose below 650 °C. Most of the processes that grew the metal burn the ligands of Ru, Rh or Ir, and none confirms the model's growth from a chloride, or of a silicide or an aluminide. The model also missed our pass mark on published processes for Co, Cu, Ni, Pt, W and four nitrides, with no silicide or aluminide among them. They were listed beforehand, but the model was then changed after runs on closely related cycles, and a few weren't calculated. In rev-vdW-DF2 it grew the metal in 13 of 15 that did (7 if every adsorbate crowds every other, and 4 in RPBE), though two of those were only a Cu precursor's own decomposition. The count stayed at 13 until more of nitrogen's steps were added, which made it 14, but that came after these results had been seen, so the gain is no test. It grew the metal in just 2 of 12 more that had been set aside as poorer tests. It grew a conducting nitride in 2 of 10 that did, and only from 450 °C. Of 28 that gave an oxide, another nitride or nothing, it wrongly grew the conductor in 11 (4 with that crowding), and nothing in 14. With O₂ or O₃ as the only co-reactant, all 12 processes of Co, Cu, Ni and W really gave oxides, but it gave the metal in 7. It was off by a mean 122 K (23% of the absolute temperature; +89 K with its sign) in 11 lowest reported temperatures of growth, most of all on the nitrides, against 79 K for guessing their median. In 11 temperatures of decomposition, many only bounds and none on Cu or Ni, it was off by 264 K (51%; +264 K), or 135 K (26%; +84 K) with graphite, against 66 K. Those figures count as 650 °C the 2 that didn't grow below that, and the 7 that didn't decompose (1 with graphite)."], "members": [{"member": "Ru(Me-amd)2(CO)2", "note": "As the precursor lands, a ligand already lets go of much of its hold on the metal, so its binding includes that, and its first barriers aren't those of the whole molecule. Whether a search finds such a form is partly chance, and can make similar precursors' binding differ by over 2 eV. The precursor's carbon has no sink in the model's main runs, so any that stays shuts the face, and limits the growth by assumption. A lack of deposition by the precursor alone, or a window's upper end, is therefore no sign that it's stable. In the other limit, if its carbon can also become graphite with no barrier, which may be too easy, the precursor alone first goes on depositing at 175 °C in rev-vdW-DF2. Only bare C atoms and chains become graphite, so any other fragments can jam the face, and delay that by over 100 K.", "rev-vdW-DF2": 0.0, "r²SCAN+rVV10": 0.0, "optB88-vdW": 0.0, "RPBE": 0.0}, {"member": "Ru(acac)2(CO)2", "note": "The precursor's carbon has no sink in the model's main runs, so any that stays shuts the face, and limits the growth by assumption. A lack of deposition by the precursor alone, or a window's upper end, is therefore no sign that it's stable. In the other limit, if its carbon can also become graphite with no barrier, which may be too easy, the precursor alone first goes on depositing at 175 °C in rev-vdW-DF2. Only bare C atoms and chains become graphite, so any other fragments can jam the face, and delay that by over 100 K.", "rev-vdW-DF2": 0.0, "r²SCAN+rVV10": 0.0, "optB88-vdW": 0.0, "RPBE": 0.0}, {"member": "Ru(acac)3", "note": "The precursor's carbon has no sink in the model's main runs, so any that stays shuts the face, and limits the growth by assumption. A lack of deposition by the precursor alone, or a window's upper end, is therefore no sign that it's stable. In the other limit, if its carbon can also become graphite with no barrier, which may be too easy, the precursor alone first goes on depositing at 175 °C in rev-vdW-DF2. Only bare C atoms and chains become graphite, so any other fragments can jam the face, and delay that by over 100 K.", "rev-vdW-DF2": 0.0, "r²SCAN+rVV10": 0.0, "optB88-vdW": 0.0, "RPBE": 0.0}, {"member": "Ru(hfac)2(CO)2", "note": "The precursor's carbon has no sink in the model's main runs, so any that stays shuts the face, and limits the growth by assumption. A lack of deposition by the precursor alone, or a window's upper end, is therefore no sign that it's stable. In the other limit, if its carbon can also become graphite with no barrier, which may be too easy, the precursor alone still stops up to 650 °C in rev-vdW-DF2. Other residues, or fragments that don't reach bare C, can still shut the face, so that is no sign of stability either.", "rev-vdW-DF2": 0.0, "r²SCAN+rVV10": 0.0, "optB88-vdW": 0.0, "RPBE": 0.0}, {"member": "RuCl4", "note": "With shared crowding, 0 K. At 300 °C rev-vdW-DF2 favours solid C after Al(CH3)3, by 1.15 eV an atom. The model keeps such atoms on top, for another dose to remove, so a real film may be less pure, or that solid. RuCl3 (which is assumed to be as volatile as RuI3) leaves as fast as its vapour pressure in the model allows at 400 to 600 °C in rev-vdW-DF2; 350 to 600 °C in r²SCAN+rVV10; 425 to 650 °C in optB88-vdW. That rate is an upper bound, and the pressure can be several powers of ten off, so any etching, onset or end of growth there is unsure. Each functional takes free RuCl4 at its own lowest spin, with 0 unpaired electrons in rev-vdW-DF2, but 4 in r²SCAN+rVV10. On the face they all began from rev-vdW-DF2's spin, so one that favours another may bind it too weakly, by up to several tenths of an eV. At 175 °C in r²SCAN+rVV10 the cycles don't settle, but swing, and their mean is given. Such swings need the model's uniform layer, and may not be real.", "rev-vdW-DF2": 150.0, "r²SCAN+rVV10": 125.0, "optB88-vdW": 100.0, "RPBE": 0.0}, {"member": "RuF5", "note": "AlF or AlF3 or RuF4 (which is assumed to be as volatile as RhF4) leaves as fast as its vapour pressure in the model allows at 100, 350 and 400 to 500 °C in rev-vdW-DF2; 150, 425 and 525 to 650 °C in r²SCAN+rVV10; 150, 250, 325 to 350 and 475 to 550 °C in optB88-vdW; 150 to 225 °C in RPBE. That rate is an upper bound, and the pressure can be several powers of ten off, so any etching, onset or end of growth there is unsure. At 400 °C in rev-vdW-DF2 the cycles don't settle, but swing, and their mean is given. Such swings need the model's uniform layer, and may not be real.", "rev-vdW-DF2": 0.0, "r²SCAN+rVV10": 0.0, "optB88-vdW": 0.0, "RPBE": 0.0}, {"member": "RuOF4", "note": "AlF or AlF3 or RuF4 (which is assumed to be as volatile as RhF4) or RuOF3 (which is assumed to be as volatile as MoOF3) leaves as fast as its vapour pressure in the model allows at 100, 350 to 375 and 425 to 475 °C in rev-vdW-DF2; 150 to 175, 425 and 500 to 650 °C in r²SCAN+rVV10; 125, 250, 325 to 350 and 475 to 550 °C in optB88-vdW. That rate is an upper bound, and the pressure can be several powers of ten off, so any etching, onset or end of growth there is unsure. ", "rev-vdW-DF2": 0.0, "r²SCAN+rVV10": 0.0, "optB88-vdW": 0.0, "RPBE": 100.0}, {"member": "[RuCl2(CO)3]2", "note": "The precursor's carbon has no sink in the model's main runs, so any that stays shuts the face, and limits the growth by assumption. A lack of deposition by the precursor alone, or a window's upper end, is therefore no sign that it's stable. In the other limit, if its carbon can also become graphite with no barrier, which may be too easy, the precursor alone first goes on depositing at 300 °C in rev-vdW-DF2. Only bare C atoms and chains become graphite, so any other fragments can jam the face, and delay that by over 100 K. RuCl3 (which is assumed to be as volatile as RuI3) leaves as fast as its vapour pressure in the model allows at 425 to 475 °C in rev-vdW-DF2; 375 to 550 °C in r²SCAN+rVV10; 425 to 525 °C in optB88-vdW. That rate is an upper bound, and the pressure can be several powers of ten off, so any etching, onset or end of growth there is unsure. At 250 to 325 °C in rev-vdW-DF2; 275 to 375 °C in r²SCAN+rVV10; 200 to 325 °C in optB88-vdW; 250 to 375 °C in RPBE growth counts as unlimited only because it's over 30 atoms a nm². It may be saturated, since one layer of Al can reduce about 70 of a monohalide. At 200 °C in r²SCAN+rVV10; 125 °C in RPBE the cycles don't settle, but swing, and their mean is given. Such swings need the model's uniform layer, and may not be real.", "rev-vdW-DF2": 0.0, "r²SCAN+rVV10": 0.0, "optB88-vdW": 0.0, "RPBE": 0.0}], "agreement": {"margin": 25.0, "all methods but RPBE": {"on_each_member's_sign": {"agree": 1, "disagree": 0, "too_close_to_tell": 7}, "on_each_pair's_order": {"agree": 7, "disagree": 0, "too_close_to_tell": 21}}, "all methods": {"on_each_member's_sign": {"agree": 0, "disagree": 0, "too_close_to_tell": 8}, "on_each_pair's_order": {"agree": 0, "disagree": 1, "too_close_to_tell": 27}}, "r²SCAN+rVV10 against rev-vdW-DF2": {"on_each_member's_sign": {"agree": 1, "disagree": 0, "too_close_to_tell": 7}, "on_each_pair's_order": {"agree": 7, "disagree": 0, "too_close_to_tell": 21}, "mean_difference": -3.12, "mean_absolute_difference_as_percent_of_the_mean_size": null, "mean_absolute_difference_in_changes_between_members_as_percent_of_their_mean_size": 16.7}, "optB88-vdW against rev-vdW-DF2": {"on_each_member's_sign": {"agree": 1, "disagree": 0, "too_close_to_tell": 7}, "on_each_pair's_order": {"agree": 7, "disagree": 0, "too_close_to_tell": 21}, "mean_difference": -6.25, "mean_absolute_difference_as_percent_of_the_mean_size": null, "mean_absolute_difference_in_changes_between_members_as_percent_of_their_mean_size": 33.3}, "RPBE against rev-vdW-DF2": {"on_each_member's_sign": {"agree": 0, "disagree": 0, "too_close_to_tell": 8}, "on_each_pair's_order": {"agree": 0, "disagree": 1, "too_close_to_tell": 27}, "mean_difference": -6.25, "mean_absolute_difference_as_percent_of_the_mean_size": null, "mean_absolute_difference_in_changes_between_members_as_percent_of_their_mean_size": 166.7}}}]}